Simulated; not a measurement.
{"series": "Selective deposition: HfCl₄ [hafnium tetrachloride] on a layer of each inhibitor on amorphous Al₂O₃ with 7.2 OH per nm²", "what_changes": "the inhibitor", "about": "These values are gathered from the members' own records, and the series may have further members that aren't given here. A pair of members is compared in the methods that have both. The methods disagree on it if two put it in opposite orders, each by more than any stated margin, and it's otherwise too close to tell if one is within that margin. Signs are counted likewise. A percentage is null where the mean size is within the margin. Agreement between methods doesn't show that they're right.", "quantities": [{"quantity": "the whole precursor's adsorption energy on the full layer, in eV", "methods_and_checks": ["Plane-wave PAW DFT on slabs in the DFT code. Learned potentials proposed the structures, r²SCAN+rVV10 converged them, and any other method is a single point on those. Energies have no zero-point terms. Each member has the fastest of its searched reactions, by transition-state theory at 250 °C and 10 Pa, so the sort can change along the series. A product can fall back until its by-product leaves, or until a further step uses it up, which is assumed to take a second. An H atom that splits off an arriving molecule on a metal is assumed not to return. The layer is one packing in a small periodic cell, on an ideal slab, and a missing molecule repeats in every cell. A real layer has a range of gaps, and boundaries and dirt, and can spread aside to make room. A co-reactant can also change it, as by hydrolysing a silane's remaining ligands. So these numbers don't say whether a real film grows. No barrier in a layer has been checked against a measurement. Forty cases on layers were searched again, from another seed and with twice the effort. In r²SCAN+rVV10, 76 bound states moved by 0.06 eV on average (5% of the binding), and three were lower by 0.2 to 0.9 eV. 126 reactions' tops moved by 0.15 eV (13% of their mean distance from the gas's level): 12 were lower by 0.2 to 1.3 eV, and 14 higher by 0.2 to 1.0. So the fastest rate at 250 °C moved over a hundredfold on 17 of 75 faces. Both searches share their potentials and their rules for sites, and can miss the same path. These are calculated steps on ideal slabs, and no forecast of whether or where a film grows, even where the methods agree. A rule that we built on such steps called 22 of 50 published cases of selective deposition rightly (44%), where always saying “no selectivity” gets 25."], "members": [{"member": "AcOH [acetic acid]", "r²SCAN+rVV10": -1.88, "rev-vdW-DF2": -1.5, "optB88-vdW": -1.75, "HSE06-D3(BJ)": -1.84, "ωB97M-V": -2.04}, {"member": "BuPO₃H₂ [butylphosphonic acid]", "r²SCAN+rVV10": -0.41, "rev-vdW-DF2": -0.36, "optB88-vdW": -0.56, "HSE06-D3(BJ)": -0.49, "ωB97M-V": -0.47}, {"member": "SiMe₂(NMe₂)₂ [bis(dimethylamino)dimethylsilane]", "r²SCAN+rVV10": -1.46, "rev-vdW-DF2": -1.0, "optB88-vdW": -1.27, "HSE06-D3(BJ)": -1.61, "ωB97M-V": -1.76}, {"member": "SiMe₃(NMe₂) [(dimethylamino)trimethylsilane]", "r²SCAN+rVV10": -1.27, "rev-vdW-DF2": -0.89, "optB88-vdW": -1.2, "HSE06-D3(BJ)": -1.39, "ωB97M-V": -1.65}, {"member": "aniline", "r²SCAN+rVV10": -0.33, "rev-vdW-DF2": -0.3, "optB88-vdW": -0.46, "HSE06-D3(BJ)": -0.44}]}, {"quantity": "the energy of the fastest reaction's top on the full layer, from the reactants, in eV", "methods_and_checks": ["Plane-wave PAW DFT on slabs in the DFT code. Learned potentials proposed the structures, r²SCAN+rVV10 converged them, and any other method is a single point on those. Energies have no zero-point terms. Each member has the fastest of its searched reactions, by transition-state theory at 250 °C and 10 Pa, so the sort can change along the series. A product can fall back until its by-product leaves, or until a further step uses it up, which is assumed to take a second. An H atom that splits off an arriving molecule on a metal is assumed not to return. The layer is one packing in a small periodic cell, on an ideal slab, and a missing molecule repeats in every cell. A real layer has a range of gaps, and boundaries and dirt, and can spread aside to make room. A co-reactant can also change it, as by hydrolysing a silane's remaining ligands. So these numbers don't say whether a real film grows. No barrier in a layer has been checked against a measurement. Forty cases on layers were searched again, from another seed and with twice the effort. In r²SCAN+rVV10, 76 bound states moved by 0.06 eV on average (5% of the binding), and three were lower by 0.2 to 0.9 eV. 126 reactions' tops moved by 0.15 eV (13% of their mean distance from the gas's level): 12 were lower by 0.2 to 1.3 eV, and 14 higher by 0.2 to 1.0. So the fastest rate at 250 °C moved over a hundredfold on 17 of 75 faces. Both searches share their potentials and their rules for sites, and can miss the same path. These are calculated steps on ideal slabs, and no forecast of whether or where a film grows, even where the methods agree. A rule that we built on such steps called 22 of 50 published cases of selective deposition rightly (44%), where always saying “no selectivity” gets 25."], "members": [{"member": "AcOH [acetic acid]", "note": "[C₂H₃O₂]* + HfCl₄ → Cl* + [C₂H₃O₂]HfCl₃*, where the inhibitor's group is in square brackets.", "r²SCAN+rVV10": 0.2, "rev-vdW-DF2": 0.56, "optB88-vdW": 0.31, "HSE06-D3(BJ)": 0.31, "ωB97M-V": 0.03}, {"member": "BuPO₃H₂ [butylphosphonic acid]", "note": "[C₄H₉O₃P]H* + HfCl₄ → [C₄H₉O₃P]HfCl₃* + HCl, where the inhibitor's group is in square brackets. Its top is a constrained structure, and no saddle. Its product has no bond to the surface, and may desorb. Somewhere on its path other bonds changed too, or an inhibitor was pushed up.", "r²SCAN+rVV10": 0.39, "rev-vdW-DF2": 0.43, "optB88-vdW": 0.17, "HSE06-D3(BJ)": 0.29, "ωB97M-V": 0.27}, {"member": "SiMe₂(NMe₂)₂ [bis(dimethylamino)dimethylsilane]", "note": "O–H* + HfCl₄ → O–HfCl₃* + HCl. Its top is a constrained structure, and no saddle. Somewhere on its path other bonds changed too, or an inhibitor was pushed up.", "r²SCAN+rVV10": -0.33, "rev-vdW-DF2": -0.19, "optB88-vdW": -0.44, "HSE06-D3(BJ)": -0.48, "ωB97M-V": -0.39}, {"member": "SiMe₃(NMe₂) [(dimethylamino)trimethylsilane]", "note": "O–H* + HfCl₄ → O–HfCl₃* + HCl.", "r²SCAN+rVV10": -0.04, "rev-vdW-DF2": 0.17, "optB88-vdW": -0.12, "HSE06-D3(BJ)": -0.16, "ωB97M-V": -0.27}, {"member": "aniline", "note": "[C₆H₆N]* + HfCl₄ → Cl* + [C₆H₆N]HfCl₃, where the inhibitor's group is in square brackets. Its top is a constrained structure, and no saddle. The path was still rising at its top, so the true one may be higher, unless that rise was only the springs' strain.", "r²SCAN+rVV10": 1.78, "rev-vdW-DF2": 2.03, "optB88-vdW": 1.84, "HSE06-D3(BJ)": 1.71}]}, {"quantity": "the whole precursor's adsorption energy on the layer with one molecule missing, in eV", "methods_and_checks": ["Plane-wave PAW DFT on slabs in the DFT code. Learned potentials proposed the structures, r²SCAN+rVV10 converged them, and any other method is a single point on those. Energies have no zero-point terms. Each member has the fastest of its searched reactions, by transition-state theory at 250 °C and 10 Pa, so the sort can change along the series. A product can fall back until its by-product leaves, or until a further step uses it up, which is assumed to take a second. An H atom that splits off an arriving molecule on a metal is assumed not to return. The layer is one packing in a small periodic cell, on an ideal slab, and a missing molecule repeats in every cell. A real layer has a range of gaps, and boundaries and dirt, and can spread aside to make room. A co-reactant can also change it, as by hydrolysing a silane's remaining ligands. So these numbers don't say whether a real film grows. No barrier in a layer has been checked against a measurement. Forty cases on layers were searched again, from another seed and with twice the effort. In r²SCAN+rVV10, 76 bound states moved by 0.06 eV on average (5% of the binding), and three were lower by 0.2 to 0.9 eV. 126 reactions' tops moved by 0.15 eV (13% of their mean distance from the gas's level): 12 were lower by 0.2 to 1.3 eV, and 14 higher by 0.2 to 1.0. So the fastest rate at 250 °C moved over a hundredfold on 17 of 75 faces. Both searches share their potentials and their rules for sites, and can miss the same path. These are calculated steps on ideal slabs, and no forecast of whether or where a film grows, even where the methods agree. A rule that we built on such steps called 22 of 50 published cases of selective deposition rightly (44%), where always saying “no selectivity” gets 25."], "members": [{"member": "AcOH [acetic acid]", "r²SCAN+rVV10": -1.74, "rev-vdW-DF2": -1.43, "optB88-vdW": -1.69, "HSE06-D3(BJ)": -1.8, "ωB97M-V": -1.91}, {"member": "BuPO₃H₂ [butylphosphonic acid]", "note": "It binds more strongly beyond a barrier to its entry.", "r²SCAN+rVV10": -0.86, "rev-vdW-DF2": -0.68, "optB88-vdW": -0.93, "HSE06-D3(BJ)": -0.85, "ωB97M-V": -0.97}, {"member": "SiMe₂(NMe₂)₂ [bis(dimethylamino)dimethylsilane]", "r²SCAN+rVV10": -2.67, "rev-vdW-DF2": -2.25, "optB88-vdW": -2.5, "HSE06-D3(BJ)": -2.85, "ωB97M-V": -2.9}, {"member": "SiMe₃(NMe₂) [(dimethylamino)trimethylsilane]", "r²SCAN+rVV10": -1.83, "rev-vdW-DF2": -1.58, "optB88-vdW": -1.89, "HSE06-D3(BJ)": -2.0, "ωB97M-V": -1.97}, {"member": "aniline", "r²SCAN+rVV10": -1.47, "rev-vdW-DF2": -1.1, "optB88-vdW": -1.36, "HSE06-D3(BJ)": -1.72, "ωB97M-V": -1.87}]}, {"quantity": "the energy of the fastest reaction's top on the layer with one molecule missing, from the reactants, in eV", "methods_and_checks": ["Plane-wave PAW DFT on slabs in the DFT code. Learned potentials proposed the structures, r²SCAN+rVV10 converged them, and any other method is a single point on those. Energies have no zero-point terms. Each member has the fastest of its searched reactions, by transition-state theory at 250 °C and 10 Pa, so the sort can change along the series. A product can fall back until its by-product leaves, or until a further step uses it up, which is assumed to take a second. An H atom that splits off an arriving molecule on a metal is assumed not to return. The layer is one packing in a small periodic cell, on an ideal slab, and a missing molecule repeats in every cell. A real layer has a range of gaps, and boundaries and dirt, and can spread aside to make room. A co-reactant can also change it, as by hydrolysing a silane's remaining ligands. So these numbers don't say whether a real film grows. No barrier in a layer has been checked against a measurement. Forty cases on layers were searched again, from another seed and with twice the effort. In r²SCAN+rVV10, 76 bound states moved by 0.06 eV on average (5% of the binding), and three were lower by 0.2 to 0.9 eV. 126 reactions' tops moved by 0.15 eV (13% of their mean distance from the gas's level): 12 were lower by 0.2 to 1.3 eV, and 14 higher by 0.2 to 1.0. So the fastest rate at 250 °C moved over a hundredfold on 17 of 75 faces. Both searches share their potentials and their rules for sites, and can miss the same path. These are calculated steps on ideal slabs, and no forecast of whether or where a film grows, even where the methods agree. A rule that we built on such steps called 22 of 50 published cases of selective deposition rightly (44%), where always saying “no selectivity” gets 25."], "members": [{"member": "AcOH [acetic acid]", "note": "O–H* + HfCl₄ → O–HfCl₃* + HCl. Somewhere on its path inhibitors have moved across the face, with no barrier calculated for that. Somewhere on its path other bonds changed too, or an inhibitor was pushed up.", "r²SCAN+rVV10": 0.2, "rev-vdW-DF2": 0.48, "optB88-vdW": 0.16, "HSE06-D3(BJ)": 0.13, "ωB97M-V": 0.04}, {"member": "BuPO₃H₂ [butylphosphonic acid]", "note": "[C₄H₉O₃P]H* + HfCl₄ → [C₄H₉O₃P]HfCl₃* + HCl, where the inhibitor's group is in square brackets.", "r²SCAN+rVV10": -0.18, "rev-vdW-DF2": -0.06, "optB88-vdW": -0.29, "HSE06-D3(BJ)": -0.13, "ωB97M-V": -0.18}, {"member": "SiMe₂(NMe₂)₂ [bis(dimethylamino)dimethylsilane]", "note": "O–H* + HfCl₄ → O–HfCl₃* + HCl. Somewhere on its path other bonds changed too, or an inhibitor was pushed up.", "r²SCAN+rVV10": -1.67, "rev-vdW-DF2": -1.31, "optB88-vdW": -1.56, "HSE06-D3(BJ)": -1.86, "ωB97M-V": -1.93}, {"member": "SiMe₃(NMe₂) [(dimethylamino)trimethylsilane]", "note": "O–H* + HfCl₄ → O–HfCl₃* + HCl. Somewhere on its path other bonds changed too, or an inhibitor was pushed up.", "r²SCAN+rVV10": -0.95, "rev-vdW-DF2": -0.67, "optB88-vdW": -1.0, "HSE06-D3(BJ)": -1.03, "ωB97M-V": -1.05}, {"member": "aniline", "note": "O–H* + HfCl₄ → O–HfCl₃* + HCl. Its top is a constrained structure, and no saddle.", "r²SCAN+rVV10": -0.5, "rev-vdW-DF2": -0.14, "optB88-vdW": -0.37, "HSE06-D3(BJ)": -0.71, "ωB97M-V": -0.8}]}]}